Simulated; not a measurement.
{"formula": "Mg7Al13", "space_group": "P-3m1", "property": "plasma frequency and Fermi velocity", "method": {"name": "r²SCAN", "program": "The DFT code and BoltzTraP2 26.3.1", "known_error": "In our tests on 28 metals, its plasma frequencies missed the measured ones by 13% in the median and were mostly too high, most of all in the magnets Fe and FeSn, at 1.7 and 2.6 times the measured."}, "notes": ["BoltzTraP2 interpolated the bands from 3297 irreducible k-points. The sums over the Fermi surface are at 300 K, without spin–orbit coupling. The plasma frequency is Drude's, unscreened. All electrons are taken to have one mean free path λ, which isn't calculated. Correlations that make electrons heavier are left out."], "values": {"plasma_frequency_eV": 5.37, "rms_fermi_velocity_1e5_m_per_s": 7.69, "resistivity_times_mean_free_path_1e-16_ohm_m2": 14.1, "lowest_plasma_frequency_eV": 4.7, "highest_plasma_frequency_eV": 5.68, "resistivity_times_mean_free_path_along_best_axis_1e-16_ohm_m2": 12.8, "resistivity_times_mean_free_path_along_worst_axis_1e-16_ohm_m2": 17.5}, "structure": {"cell": {"a": 5.357, "c": 15.173}, "sites": [["Mg", "1a", 0, 0, 0], ["Mg", "2c", 0, 0, 0.3933], ["Mg", "2d", "1/3", "2/3", 0.1177], ["Mg", "2d", "1/3", "2/3", 0.3221], ["Al", "2d", "1/3", "2/3", 0.6481], ["Al", "2d", "1/3", "2/3", 0.9375], ["Al", "3f", 0.5, 0, 0.5], ["Al", "6i", 0.1635, 0.8365, 0.7919]], "relaxed_in": "r²SCAN", "starting_structure": "a guess, made by putting other elements into another crystal's structure, and relaxing or resizing it with learned potentials"}, "ground_state": {"method": "r²SCAN", "program": "dft", "energy_above_hull_meV_per_atom": 35, "magnetic_order": "none"}, "notes_on_the_results": {"notes": ["The plasma frequency is 5.68 eV in the ab plane and 4.70 along c, with a root mean square of 5.37. On their own k-mesh, these sums have 0.35 states per eV and atom at the Fermi level.", "The resistivity times λ is 12.8 × 10⁻¹⁶ Ω m² in the ab plane and 17.5 along c, with a harmonic mean of 14.1."]}, "run_times": {"this_property": ["r²SCAN single point with band energies, 13 runs (20 atoms, 144 k-points): from 7 s (bands at 27 k-points) to 51 s (bands at 1,099 k-points) on 16 vCPUs (AMD EPYC), summing to 6.2 min.", "BoltzTraP2, band interpolation and Boltzmann transport, 5 runs (20 atoms): from 5 s (11 bands, 27 irreducible k-points) to 14 s (12 bands, 1,278 irreducible k-points) on 4 vCPUs (AMD EPYC), summing to 46 s.", "BoltzTraP2, band interpolation and Boltzmann transport (20 atoms, 12 bands, 3,297 irreducible k-points): 58 s on 32 vCPUs (AMD EPYC).", "Together these used 2.2 vCPU-hours."]}}